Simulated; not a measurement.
{"formula": "Sr2H2Po", "space_group": "I4/mmm", "property": "band gap", "method": {"name": "HSE06, without phonons or spin–orbit coupling, but for the values that name the coupling", "program": "dft", "known_error": "We have no test against measurement on compounds of Po or At, and in our tests on 56 of Tl, Pb or Bi, HSE06 without spin–orbit coupling missed the measured gap by 0.5 eV on average, and was usually too wide."}, "notes": ["The change that spin–orbit coupling makes to the gap is from HSE06 made self-consistent with it.", "In our tests on 16 gaps under 4 eV, HSE06 with the coupling was 0.2 eV narrower than measured on average, and it can be 1 eV narrower in an ionic crystal.", "Coordinates of k are in the reciprocal axes of the conventional cell.", "The remaining notes are on the crystal's structure and ground state.", "Nearly all the compounds of Po from which the hull is built are copies of like elements' compounds, so a missing competing phase is likelier than usual."], "structure": {"cell": {"a": 4.247, "c": 13.07}, "sites": [["Sr", "4e", 0, 0, 0.3508], ["H", "4d", 0, 0.5, 0.25], ["Po", "2a", 0, 0, 0]], "relaxed_in": "r²SCAN", "starting_structure": "a guess, made by putting other elements into another crystal's structure, with its cell estimated from like compounds, by learned potentials and a fit to DFT's volumes"}, "values": {"band_gap_eV": 1.9, "gap_type": "indirect", "valence_top_at": "zone-boundary point k = (0.5, 0, 0.5)", "conduction_bottom_at": "zone-boundary point k = (0.5, 0.5, 0)", "least_direct_gap_eV": 2.29, "least_direct_gap_at": "zone-boundary point k = (0, 0, 1)", "band_gap_with_spin_orbit_eV": 1.43, "least_direct_gap_with_spin_orbit_eV": 1.57}, "ground_state": {"method": "r²SCAN", "program": "dft", "energy_above_hull_meV_per_atom": 0, "band_gap_eV": 1.69, "band_gap_with_spin_orbit_eV": 1.26, "magnetic_order": "none"}, "run_times": {"this_property": ["HSE06 single point (5 atoms, 72 k-points): 5 s on 16 vCPUs (AMD EPYC).", "HSE06 single point with band energies (5 atoms, 32 k-points, bands at 1 k-point): 6 s on 16 vCPUs (Intel Xeon).", "HSE06+SOC single point with band energies (5 atoms, 32 k-points, bands at 1 k-point): 32 s on 16 vCPUs (Intel Xeon).", "Together these used 11 vCPU-minutes."]}}